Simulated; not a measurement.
{"series": "Wet etching by water, helped by F⁻, with 3 further water molecules: Si–SiH₃, with H or SiH₃ on the centre", "what_changes": "the number of SiH₃ groups on the centre", "about": "These values are gathered from the members' own records, and the series may have further members that aren't given here. A pair of members is compared in the methods that have both. The methods disagree on it if two put it in opposite orders, each by more than any stated margin, and it's otherwise too close to tell if one is within that margin. Signs are counted likewise. A percentage is null where the mean size is within the margin. Agreement between methods doesn't show that they're right.", "quantities": [{"quantity": "the free-energy barrier at 25 °C, in kJ/mol, as the largest rise from the separate reactants, their complex or an intermediate", "methods_and_checks": ["Each cluster is a free molecule, whose name gives the bond that breaks after a dash, or as atoms 1 and 2 of its SMILES, and one step's rate isn't a film's etch rate. The functionals' values are def2-TZVPD single points by PySCF 2.15.1, in SMD water unless another continuum is named, on B3LYP-D4's structures, which a learned potential proposed, and with B3LYP-D4's vibrations. Any CCSD(T) is Psi4 1.11's DLPNO, with MP2's correction to the basis limit and ωB97M-V's solvation. The separate reactants are the cluster alone, and the etchant with its waters, each at 1 mol/L but for water, which is pure. Every method's barrier is along the path whose top is the lowest found by ωB97M-V, though it may start from a minimum beside that path, and every method's highest free energy is on that same path, which needn't be the lowest by the other methods. These calculations missed their check against measurements. ωB97M-V's barriers are 13 kJ/mol (17%) off on average for molecules in water, and order 49 of 53 clearly different pairs rightly, but its differences are about as far off as the measured ones are large. Against films' etch rates it's 27 kJ/mol (30%) off for Si, Ge and their compounds, and 44 (54%) too low for metals' oxides. It orders only 24 of 35 clear pairs of films rightly, and wrongly makes nitride faster than silica in dilute HF, and Ge slower than Si in H₂O₂.", "Water's own path also runs in such a bath, so a barrier above water's doesn't mean that this etchant slows the step."], "members": [{"member": "SiH₃–SiH₃", "note": "Direct. Its record lists a doubt.", "ωB97M-V": 119.7, "PBE0-D3(BJ)": 125.9, "r²SCAN-D4": 125.2, "LC-ωPBE-D3(BJ)": 141.7, "CCSD(T)": 128.0, "ωB97M-V in C-PCM": 110.7}, {"member": "SiH₂(SiH₃)–SiH₃", "note": "Direct. Its record lists a doubt.", "ωB97M-V": 127.1, "PBE0-D3(BJ)": 130.4, "r²SCAN-D4": 131.4, "LC-ωPBE-D3(BJ)": 146.5, "CCSD(T)": 139.6, "ωB97M-V in C-PCM": 113.4}, {"member": "SiH(SiH₃)₂–SiH₃", "note": "Associative.", "ωB97M-V": 140.4, "PBE0-D3(BJ)": 137.2, "r²SCAN-D4": 137.5, "LC-ωPBE-D3(BJ)": 158.0, "CCSD(T)": 152.7, "ωB97M-V in C-PCM": 132.9}], "agreement": {"margin": 4.0, "all methods": {"on_each_member's_sign": {"agree": 3, "disagree": 0}, "on_each_pair's_order": {"agree": 2, "disagree": 0, "too_close_to_tell": 1}}, "PBE0-D3(BJ) against ωB97M-V": {"on_each_member's_sign": {"agree": 3, "disagree": 0}, "on_each_pair's_order": {"agree": 3, "disagree": 0}, "mean_difference": 2.1, "mean_absolute_difference_as_percent_of_the_mean_size": 3.3, "mean_absolute_difference_in_changes_between_members_as_percent_of_their_mean_size": 45.4}, "r²SCAN-D4 against ωB97M-V": {"on_each_member's_sign": {"agree": 3, "disagree": 0}, "on_each_pair's_order": {"agree": 3, "disagree": 0}, "mean_difference": 2.3, "mean_absolute_difference_as_percent_of_the_mean_size": 3.3, "mean_absolute_difference_in_changes_between_members_as_percent_of_their_mean_size": 40.6}, "LC-ωPBE-D3(BJ) against ωB97M-V": {"on_each_member's_sign": {"agree": 3, "disagree": 0}, "on_each_pair's_order": {"agree": 3, "disagree": 0}, "mean_difference": 19.7, "mean_absolute_difference_as_percent_of_the_mean_size": 15.2, "mean_absolute_difference_in_changes_between_members_as_percent_of_their_mean_size": 21.3}, "CCSD(T) against ωB97M-V": {"on_each_member's_sign": {"agree": 3, "disagree": 0}, "on_each_pair's_order": {"agree": 3, "disagree": 0}, "mean_difference": 11.0, "mean_absolute_difference_as_percent_of_the_mean_size": 8.5, "mean_absolute_difference_in_changes_between_members_as_percent_of_their_mean_size": 20.3}, "ωB97M-V in C-PCM against ωB97M-V": {"on_each_member's_sign": {"agree": 3, "disagree": 0}, "on_each_pair's_order": {"agree": 2, "disagree": 0, "too_close_to_tell": 1}, "mean_difference": -10.1, "mean_absolute_difference_as_percent_of_the_mean_size": 7.8, "mean_absolute_difference_in_changes_between_members_as_percent_of_their_mean_size": 30.0}}}, {"quantity": "the path's highest free energy above the separate reactants at 25 °C, in kJ/mol", "methods_and_checks": ["Each cluster is a free molecule, whose name gives the bond that breaks after a dash, or as atoms 1 and 2 of its SMILES, and one step's rate isn't a film's etch rate. The functionals' values are def2-TZVPD single points by PySCF 2.15.1, in SMD water unless another continuum is named, on B3LYP-D4's structures, which a learned potential proposed, and with B3LYP-D4's vibrations. Any CCSD(T) is Psi4 1.11's DLPNO, with MP2's correction to the basis limit and ωB97M-V's solvation. The separate reactants are the cluster alone, and the etchant with its waters, each at 1 mol/L but for water, which is pure. Every method's barrier is along the path whose top is the lowest found by ωB97M-V, though it may start from a minimum beside that path, and every method's highest free energy is on that same path, which needn't be the lowest by the other methods. These calculations missed their check against measurements. ωB97M-V's barriers are 13 kJ/mol (17%) off on average for molecules in water, and order 49 of 53 clearly different pairs rightly, but its differences are about as far off as the measured ones are large. Against films' etch rates it's 27 kJ/mol (30%) off for Si, Ge and their compounds, and 44 (54%) too low for metals' oxides. It orders only 24 of 35 clear pairs of films rightly, and wrongly makes nitride faster than silica in dilute HF, and Ge slower than Si in H₂O₂.", "Water's own path also runs in such a bath, so a barrier above water's doesn't mean that this etchant slows the step."], "members": [{"member": "SiH₃–SiH₃", "ωB97M-V": 119.7, "PBE0-D3(BJ)": 125.9, "r²SCAN-D4": 125.2, "LC-ωPBE-D3(BJ)": 141.7, "CCSD(T)": 128.0, "ωB97M-V in C-PCM": 110.7}, {"member": "SiH₂(SiH₃)–SiH₃", "ωB97M-V": 127.1, "PBE0-D3(BJ)": 130.4, "r²SCAN-D4": 131.4, "LC-ωPBE-D3(BJ)": 146.5, "CCSD(T)": 139.6, "ωB97M-V in C-PCM": 113.4}, {"member": "SiH(SiH₃)₂–SiH₃", "ωB97M-V": 140.4, "PBE0-D3(BJ)": 137.2, "r²SCAN-D4": 137.5, "LC-ωPBE-D3(BJ)": 158.0, "CCSD(T)": 152.7, "ωB97M-V in C-PCM": 132.9}], "agreement": {"margin": 4.0, "all methods": {"on_each_member's_sign": {"agree": 3, "disagree": 0}, "on_each_pair's_order": {"agree": 2, "disagree": 0, "too_close_to_tell": 1}}, "PBE0-D3(BJ) against ωB97M-V": {"on_each_member's_sign": {"agree": 3, "disagree": 0}, "on_each_pair's_order": {"agree": 3, "disagree": 0}, "mean_difference": 2.1, "mean_absolute_difference_as_percent_of_the_mean_size": 3.3, "mean_absolute_difference_in_changes_between_members_as_percent_of_their_mean_size": 45.4}, "r²SCAN-D4 against ωB97M-V": {"on_each_member's_sign": {"agree": 3, "disagree": 0}, "on_each_pair's_order": {"agree": 3, "disagree": 0}, "mean_difference": 2.3, "mean_absolute_difference_as_percent_of_the_mean_size": 3.3, "mean_absolute_difference_in_changes_between_members_as_percent_of_their_mean_size": 40.6}, "LC-ωPBE-D3(BJ) against ωB97M-V": {"on_each_member's_sign": {"agree": 3, "disagree": 0}, "on_each_pair's_order": {"agree": 3, "disagree": 0}, "mean_difference": 19.7, "mean_absolute_difference_as_percent_of_the_mean_size": 15.2, "mean_absolute_difference_in_changes_between_members_as_percent_of_their_mean_size": 21.3}, "CCSD(T) against ωB97M-V": {"on_each_member's_sign": {"agree": 3, "disagree": 0}, "on_each_pair's_order": {"agree": 3, "disagree": 0}, "mean_difference": 11.0, "mean_absolute_difference_as_percent_of_the_mean_size": 8.5, "mean_absolute_difference_in_changes_between_members_as_percent_of_their_mean_size": 20.3}, "ωB97M-V in C-PCM against ωB97M-V": {"on_each_member's_sign": {"agree": 3, "disagree": 0}, "on_each_pair's_order": {"agree": 2, "disagree": 0, "too_close_to_tell": 1}, "mean_difference": -10.1, "mean_absolute_difference_as_percent_of_the_mean_size": 7.8, "mean_absolute_difference_in_changes_between_members_as_percent_of_their_mean_size": 30.0}}}]}